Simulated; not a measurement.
{"series": "O replaced by 2 X (2.5 per nm², or 3/4 for each (1×1) cell of the unreconstructed face (a tetragonal cell, with twice the cubic one's area)), on bare tetragonal SrTiO₃(001), TiO₂-ended", "what_changes": "the halogen X", "about": "These values are gathered from the members' own records, and the series may have further members that aren't given here. A pair of members is compared in the methods that have both. The methods disagree on it if two put it in opposite orders, each by more than any stated margin, and it's otherwise too close to tell if one is within that margin. Signs are counted likewise. A percentage is null where the mean size is within the margin. Agreement between methods doesn't show that they're right.", "quantities": [{"quantity": "the mean energy of O(surface) + 2 HX(g) → 2 X(surface) + H₂O(g), in eV", "methods_and_checks": ["r²SCAN+rVV10, on the lowest structures that a search on learned potentials and DFT's relaxations found. A mean or a change counts from the starting surface. RPBE, rev-vdW-DF2 and HSE06 are single points on the r²SCAN+rVV10 structures and lattice, and of those only rev-vdW-DF2 has dispersion. The cell keeps the untreated lattice, so a modified layer can be strained. Energies have no zero-point, thermal or spin–orbit terms, and none is a barrier. These values haven't been checked against measurements."], "members": [{"member": "F", "note": "The added atoms lie on the surface, and break none of its back bonds.", "r²SCAN+rVV10": -2.55, "RPBE": -2.1, "rev-vdW-DF2": -2.29, "HSE06": -2.38}, {"member": "Cl", "note": "The added atoms lie on the surface, and break none of its back bonds.", "r²SCAN+rVV10": -1.91, "RPBE": -1.27, "rev-vdW-DF2": -1.71, "HSE06": -1.7}, {"member": "Br", "note": "Back bonds broken in the cell, besides those of the atoms that were exchanged: 3. Added atoms that lie beneath a neighbour: 0. Atoms other than H, N, O, S and halogens that lie over 1.2 Å from the starting places that they best match: 1 Ti (up to 3.3 Å). New bonds among the surface's own atoms: 3 Ti–O. These changes count from a shifted, turned or mirrored copy of the starting surface, which is nearer to this structure.", "r²SCAN+rVV10": -2.02, "RPBE": -1.39, "rev-vdW-DF2": -1.8, "HSE06": -1.81}], "agreement": {"margin": 0.03, "all methods": {"on_each_member's_sign": {"agree": 3, "disagree": 0}, "on_each_pair's_order": {"agree": 3, "disagree": 0}}, "RPBE against r²SCAN+rVV10": {"on_each_member's_sign": {"agree": 3, "disagree": 0}, "on_each_pair's_order": {"agree": 3, "disagree": 0}, "mean_difference": 0.573, "mean_absolute_difference_as_percent_of_the_mean_size": 26.5, "mean_absolute_difference_in_changes_between_members_as_percent_of_their_mean_size": 29.7}, "rev-vdW-DF2 against r²SCAN+rVV10": {"on_each_member's_sign": {"agree": 3, "disagree": 0}, "on_each_pair's_order": {"agree": 3, "disagree": 0}, "mean_difference": 0.227, "mean_absolute_difference_as_percent_of_the_mean_size": 10.5, "mean_absolute_difference_in_changes_between_members_as_percent_of_their_mean_size": 9.4}, "HSE06 against r²SCAN+rVV10": {"on_each_member's_sign": {"agree": 3, "disagree": 0}, "on_each_pair's_order": {"agree": 3, "disagree": 0}, "mean_difference": 0.197, "mean_absolute_difference_as_percent_of_the_mean_size": 9.1, "mean_absolute_difference_in_changes_between_members_as_percent_of_their_mean_size": 6.3}}}, {"quantity": "the rise of the vacuum level over the slab's inside, in eV", "methods_and_checks": [{"for": ["F", "Cl"], "about": "r²SCAN+rVV10, on the lowest structures that a search on learned potentials and DFT's relaxations found. A mean or a change counts from the starting surface. RPBE, rev-vdW-DF2 and HSE06 are single points on the r²SCAN+rVV10 structures and lattice, and of those only rev-vdW-DF2 has dispersion. The cell keeps the untreated lattice, so a modified layer can be strained. Energies have no zero-point, thermal or spin–orbit terms, and none is a barrier. These values haven't been checked against measurements."}, {"for": ["Br"], "about": "r²SCAN+rVV10, on the lowest structures that a search on learned potentials and DFT's relaxations found. A mean or a change counts from the starting surface. RPBE, rev-vdW-DF2 and HSE06 are single points on the r²SCAN+rVV10 structures and lattice, and of those only rev-vdW-DF2 has dispersion. The cell keeps the untreated lattice, so a modified layer can be strained. Energies have no zero-point, thermal or spin–orbit terms, and none is a barrier. These values haven't been checked against measurements. A rebuilt layer's shift of levels depends on the structure that its search ended in, which all the methods share. In 76 such layers a second search moved it by a mean 22% (0.24 eV) in r²SCAN+rVV10, and by up to 2 eV, with a change of sign. It moved 78 plain overlayers' shifts by a mean 4%, and seven of those by 0.05 to 0.5 eV."}], "members": [{"member": "F", "r²SCAN+rVV10": 1.11, "RPBE": 1.09, "rev-vdW-DF2": 1.04, "HSE06": 1.21}, {"member": "Cl", "r²SCAN+rVV10": 1.7, "RPBE": 1.7, "rev-vdW-DF2": 1.55, "HSE06": 1.8}, {"member": "Br", "r²SCAN+rVV10": 1.5, "RPBE": 1.5, "rev-vdW-DF2": 1.32, "HSE06": 1.57}], "agreement": {"margin": 0.03, "all methods": {"on_each_member's_sign": {"agree": 3, "disagree": 0}, "on_each_pair's_order": {"agree": 3, "disagree": 0}}, "RPBE against r²SCAN+rVV10": {"on_each_member's_sign": {"agree": 3, "disagree": 0}, "on_each_pair's_order": {"agree": 3, "disagree": 0}, "mean_difference": -0.00667, "mean_absolute_difference_as_percent_of_the_mean_size": 0.5, "mean_absolute_difference_in_changes_between_members_as_percent_of_their_mean_size": 3.4}, "rev-vdW-DF2 against r²SCAN+rVV10": {"on_each_member's_sign": {"agree": 3, "disagree": 0}, "on_each_pair's_order": {"agree": 3, "disagree": 0}, "mean_difference": -0.133, "mean_absolute_difference_as_percent_of_the_mean_size": 9.3, "mean_absolute_difference_in_changes_between_members_as_percent_of_their_mean_size": 18.6}, "HSE06 against r²SCAN+rVV10": {"on_each_member's_sign": {"agree": 3, "disagree": 0}, "on_each_pair's_order": {"agree": 3, "disagree": 0}, "mean_difference": 0.09, "mean_absolute_difference_as_percent_of_the_mean_size": 6.3, "mean_absolute_difference_in_changes_between_members_as_percent_of_their_mean_size": 5.1}}}, {"quantity": "the energy to take off SrX₂(g), in eV", "methods_and_checks": ["r²SCAN+rVV10. Each value is one local removal from the lowest structure that a search found, with ligands from within 5 Å. What stays behind was only relaxed, so a value is an upper bound, and can jump by several eV between members with the atom that was within reach and how well its hole heals. All the methods share those structures, so their agreement doesn't make such a jump a trend in etching. None has been checked against a measurement. RPBE, rev-vdW-DF2 and HSE06 are single points on the r²SCAN+rVV10 structures and lattice, and of those only rev-vdW-DF2 has dispersion. The cell keeps the untreated lattice, so a modified layer can be strained. Energies have no zero-point, thermal or spin–orbit terms, and none is a barrier."], "members": [{"member": "F", "note": "Bonds cut: 8 Sr–O and 2 Ti–F. It had none of its 2 ligands, and took 2 from other atoms.", "r²SCAN+rVV10": 5.27, "RPBE": 2.9, "rev-vdW-DF2": 4.63, "HSE06": 4.2}, {"member": "Cl", "note": "Bonds cut: 8 Sr–O and 4 Ti–Cl. It had none of its 2 ligands, and took 2 from other atoms.", "r²SCAN+rVV10": 6.68, "RPBE": 3.56, "rev-vdW-DF2": 6.0, "HSE06": 5.27}, {"member": "Br", "note": "Bonds cut: 7 Sr–O, 2 Ti–Br and 1 Sr–Br. It had none of its 2 ligands, and took 2 from other atoms.", "r²SCAN+rVV10": 4.4, "RPBE": 1.51, "rev-vdW-DF2": 3.93, "HSE06": 2.86}], "agreement": {"margin": 0.03, "all methods": {"on_each_member's_sign": {"agree": 3, "disagree": 0}, "on_each_pair's_order": {"agree": 3, "disagree": 0}}, "RPBE against r²SCAN+rVV10": {"on_each_member's_sign": {"agree": 3, "disagree": 0}, "on_each_pair's_order": {"agree": 3, "disagree": 0}, "mean_difference": -2.79, "mean_absolute_difference_as_percent_of_the_mean_size": 51.3, "mean_absolute_difference_in_changes_between_members_as_percent_of_their_mean_size": 32.9}, "rev-vdW-DF2 against r²SCAN+rVV10": {"on_each_member's_sign": {"agree": 3, "disagree": 0}, "on_each_pair's_order": {"agree": 3, "disagree": 0}, "mean_difference": -0.597, "mean_absolute_difference_as_percent_of_the_mean_size": 10.9, "mean_absolute_difference_in_changes_between_members_as_percent_of_their_mean_size": 9.2}, "HSE06 against r²SCAN+rVV10": {"on_each_member's_sign": {"agree": 3, "disagree": 0}, "on_each_pair's_order": {"agree": 3, "disagree": 0}, "mean_difference": -1.34, "mean_absolute_difference_as_percent_of_the_mean_size": 24.6, "mean_absolute_difference_in_changes_between_members_as_percent_of_their_mean_size": 20.6}}}, {"quantity": "the energy to take off TiX₄(g), in eV", "methods_and_checks": ["r²SCAN+rVV10. Each value is one local removal from the lowest structure that a search found, with ligands from within 5 Å. What stays behind was only relaxed, so a value is an upper bound, and can jump by several eV between members with the atom that was within reach and how well its hole heals. All the methods share those structures, so their agreement doesn't make such a jump a trend in etching. None has been checked against a measurement. RPBE, rev-vdW-DF2 and HSE06 are single points on the r²SCAN+rVV10 structures and lattice, and of those only rev-vdW-DF2 has dispersion. The cell keeps the untreated lattice, so a modified layer can be strained. Energies have no zero-point, thermal or spin–orbit terms, and none is a barrier."], "members": [{"member": "F", "note": "Bonds cut: 3 Ti–O, 4 Sr–F and 3 Ti–F. It had 3 of its 4 ligands, and took 1 from other atoms.", "r²SCAN+rVV10": 5.87, "RPBE": 3.23, "rev-vdW-DF2": 5.06, "HSE06": 4.63}, {"member": "Cl", "note": "Bonds cut: 4 Ti–O and 5 Ti–Cl. It had 1 of its 4 ligands, and took 3 from other atoms.", "r²SCAN+rVV10": 5.48, "RPBE": 2.42, "rev-vdW-DF2": 4.79, "HSE06": 4.07}, {"member": "Br", "note": "Bonds cut: 1 Sr–Br, 4 Ti–Br and 3 Ti–O. It had 3 of its 4 ligands, and took 1 from other atoms.", "r²SCAN+rVV10": 5.05, "RPBE": 2.27, "rev-vdW-DF2": 4.37, "HSE06": 3.93}], "agreement": {"margin": 0.03, "all methods": {"on_each_member's_sign": {"agree": 3, "disagree": 0}, "on_each_pair's_order": {"agree": 3, "disagree": 0}}, "RPBE against r²SCAN+rVV10": {"on_each_member's_sign": {"agree": 3, "disagree": 0}, "on_each_pair's_order": {"agree": 3, "disagree": 0}, "mean_difference": -2.83, "mean_absolute_difference_as_percent_of_the_mean_size": 51.7, "mean_absolute_difference_in_changes_between_members_as_percent_of_their_mean_size": 51.2}, "rev-vdW-DF2 against r²SCAN+rVV10": {"on_each_member's_sign": {"agree": 3, "disagree": 0}, "on_each_pair's_order": {"agree": 3, "disagree": 0}, "mean_difference": -0.727, "mean_absolute_difference_as_percent_of_the_mean_size": 13.3, "mean_absolute_difference_in_changes_between_members_as_percent_of_their_mean_size": 15.9}, "HSE06 against r²SCAN+rVV10": {"on_each_member's_sign": {"agree": 3, "disagree": 0}, "on_each_pair's_order": {"agree": 3, "disagree": 0}, "mean_difference": -1.26, "mean_absolute_difference_as_percent_of_the_mean_size": 23.0, "mean_absolute_difference_in_changes_between_members_as_percent_of_their_mean_size": 35.4}}}]}